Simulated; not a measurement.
{"formula": "CeP2O7", "space_group": "P2_12_12_1", "property": "Bader charges", "method": {"name": "r²SCAN, with Bader's analysis of the density", "program": "our DFT code", "known_error": "In our tests on over 100 crystals, our DFT code's and VASP's mean charges of an element differed by 0.01 e in the median, and by about 0.3 e at most, in perchlorates, where our DFT code's match a calculation with all the electrons."}, "notes": ["Sites are numbered by element in the order of the structure's list, and are given only where an element's atoms differ by 0.05 e or more.", "A Bader charge is not an oxidation state: in a salt it's usually smaller, and in an alloy it also counts how the atoms share the space.", "Our own script averages the atoms' charges, and gives any maximum of the density on a bond between two like atoms of a non-metal or metalloid to those atoms.", "The remaining notes are on the crystal's structure and ground state.", "The gap in r²SCAN is typically 20 to 30% too narrow, by our tests."], "values": {"mean_charges_e": {"Ce": 2.61, "P": 3.9, "O": -1.49}, "charges_of_unlike_sites_e": {"O1": -1.47, "O2": -1.46, "O3": -1.46, "O4": -1.47, "O5": -1.6, "O6": -1.47, "O7": -1.47}, "mean_basin_volumes_Å3": {"Ce": 16.4, "P": 2.8, "O": 18.3}}, "structure": {"cell": {"a": 8.578, "b": 8.737, "c": 8.813}, "sites": [["Ce", "4a", 0.2398, 0.2444, 0.2273], ["P", "4a", 0.1494, 0.356, 0.8327], ["P", "4a", 0.1548, 0.8423, 0.1304], ["O", "4a", 0.0096, 0.7675, 0.1947], ["O", "4a", 0.027, 0.8478, 0.6626], ["O", "4a", 0.1567, 0.0133, 0.1594], ["O", "4a", 0.1807, 0.8045, 0.9642], ["O", "4a", 0.1961, 0.2228, 0.7175], ["O", "4a", 0.2089, 0.5067, 0.7699], ["O", "4a", 0.221, 0.3184, 0.9855]], "relaxed_in": "r²SCAN", "starting_structure": "a guess, made by putting other elements into another crystal's structure, and relaxing or resizing it with learned potentials"}, "ground_state": {"method": "r²SCAN", "program": "our DFT code", "energy_above_hull_meV_per_atom": 0, "magnetic_order": "none"}, "notes_on_the_results": {"notes": ["The basins leave out 9% of the cell, where the density is under 0.001 electrons per bohr³.", "The remaining notes are on the crystal's structure and ground state.", "The crystal's relaxation began in space group P1 with 40 atoms in the primitive cell, and ended within 0.03 Å of the higher symmetry of space group P2_12_12_1."]}, "run_times": {"this_property": ["Our DFT code, r²SCAN single point with Bader charges (40 atoms, 54 k-points): 85 s on 16 vCPUs (Intel Xeon)."]}}